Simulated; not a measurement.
{"series": "Adsorption of Ti(NMe2)4 on Si(111)", "what_changes": "how the surface is ended", "about": "These values are gathered from the members' own records, and the series may have further members that aren't given here. A pair of members is compared in the methods that have both. The methods disagree on it if two put it in opposite orders, each by more than any stated margin, and it's otherwise too close to tell if one is within that margin. Signs are counted likewise. A percentage is null where the mean size is within the margin. Agreement between methods doesn't show that they're right.", "quantities": [{"quantity": "adsorption energy, in eV", "methods_and_checks": ["Plane-wave PAW DFT, with one adsorbate in a periodic slab's cell. A learned potential proposed the poses, r²SCAN+rVV10 relaxed the best, and the other functionals took its lowest structure, which they relaxed again on metals and left as it was elsewhere, so another form may be lower in them. Each value is for the lowest structure found in which the adsorbate stays whole, counted from the clean slab and the free adsorbate, and is negative for binding. A member that reacted in every start, or in effect in its lowest structure, is missing. Reactions weren't searched for and no barrier was calculated, so a member with no remark on a lower product may be only metastable too. Members can also differ in their cell, as each one's coverage shows, and unlike surfaces in their slab's thickness and in how fully they're ended."], "members": [{"member": "Si(111), with one CH₃ on each top Si atom", "note": "0.9 per nm²; no bond to the surface; its class is unchecked against measurements", "r²SCAN+rVV10": -0.54, "rev-vdW-DF2": -0.49, "RPBE-D3": -0.52, "HSE06-D3": -0.57, "ωB97M-V": -0.62}, {"member": "Si(111), with one Cl on each top Si atom", "note": "0.9 per nm²; no bond to the surface; its class is unchecked against measurements; its own record has a doubt", "r²SCAN+rVV10": -0.56, "rev-vdW-DF2": -0.52, "RPBE-D3": -0.54, "HSE06-D3": -0.61}, {"member": "Si(111), with one H on each top Si atom", "note": "0.9 per nm²; no bond to the surface; its class is unchecked against measurements", "r²SCAN+rVV10": -0.53, "rev-vdW-DF2": -0.52, "RPBE-D3": -0.55, "HSE06-D3": -0.68, "ωB97M-V": -0.66}], "agreement": {"margin": 0.05, "all methods": {"on_each_member's_sign": {"agree": 3, "disagree": 0}, "on_each_pair's_order": {"agree": 0, "disagree": 0, "too_close_to_tell": 3}}, "rev-vdW-DF2 against r²SCAN+rVV10": {"on_each_member's_sign": {"agree": 3, "disagree": 0}, "on_each_pair's_order": {"agree": 0, "disagree": 0, "too_close_to_tell": 3}, "mean_difference": 0.0333, "mean_absolute_difference_as_percent_of_the_mean_size": 6.1, "mean_absolute_difference_in_changes_between_members_as_percent_of_their_mean_size": null}, "RPBE-D3 against r²SCAN+rVV10": {"on_each_member's_sign": {"agree": 3, "disagree": 0}, "on_each_pair's_order": {"agree": 0, "disagree": 0, "too_close_to_tell": 3}, "mean_difference": 0.00667, "mean_absolute_difference_as_percent_of_the_mean_size": 3.7, "mean_absolute_difference_in_changes_between_members_as_percent_of_their_mean_size": null}, "HSE06-D3 against r²SCAN+rVV10": {"on_each_member's_sign": {"agree": 3, "disagree": 0}, "on_each_pair's_order": {"agree": 0, "disagree": 0, "too_close_to_tell": 3}, "mean_difference": -0.0767, "mean_absolute_difference_as_percent_of_the_mean_size": 14.1, "mean_absolute_difference_in_changes_between_members_as_percent_of_their_mean_size": null}, "ωB97M-V against r²SCAN+rVV10": {"on_each_member's_sign": {"agree": 2, "disagree": 0}, "on_each_pair's_order": {"agree": 0, "disagree": 0, "too_close_to_tell": 1}, "mean_difference": -0.105, "mean_absolute_difference_as_percent_of_the_mean_size": 19.6, "mean_absolute_difference_in_changes_between_members_as_percent_of_their_mean_size": null}}}]}